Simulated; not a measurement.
{"reaction": "SiH2I2 + HBr → SiHBrI2 + H2", "what": "Protolysis in the gas: the Br of HBr takes the place of H on Si, and that leaves with its H.", "about": "One reaction of two uncharged molecules in the gas. The first is a precursor for atomic layer or chemical vapour deposition, a fragment of one or the product of its earlier exchanges, and the other a co-reactant, etchant, by-product or radical that it may meet. Such reactions run where doses overlap, and are only analogues of those on a surface. The reaction was listed by rule, so the same pair may react faster in another way, and its molecules may never have been made. Each is taken as a monomer, though some, such as BH3 and many of Al's, dimerise. Formulas show which atoms are joined, and no multiple bonds.", "method": {"program": "PySCF 2.15.1, in Gaussian basis sets with density fitting. Elements beyond Kr have scalar-relativistic core potentials, and lighter ones no relativity.", "search": "The learned potential OrbMol-v2 searched each molecule's shapes, conformers and spins. It sought the path from random guesses with the bonds half made, and by drawing the free molecules together, and followed each saddle down on both sides. Isomers of one complex are taken to interconvert freely.", "structures": "The lowest few forms of each molecule and the lowest path's saddles were relaxed in ωB97X-D3(BJ), in def2-TZVP with def2-SVP on C and H. So were that path's intermediates, and the reactants' complex and the deepest one where the potential binds them by over 34 kJ/mol, in one whole spin. That functional also gave the harmonic vibrations (by finite differences), the dipoles, the Mayer bond orders and the Hirshfeld charges, whose free atoms are spherical, spin-restricted Hartree–Fock ones.", "energies": "Single points on those structures in def2-TZVPD, with no counterpoise correction. ωB97M-V is the main method, and each molecule has the spin that is lowest in it. Open shells are unrestricted, and so is a singlet saddle, pair's complex or molecule with a partly filled d shell, where ωB97X-D3(BJ) finds that lower. Those states were tested for stability only in that functional, from which the others start. The d⁰ molecules of Cr, Ru and Os were tested too, unless a doubt says otherwise, but are taken as open shells only where all four functionals prefer that by 8 kJ/mol or more, since exact exchange favours it. Other singlet molecules are restricted and untested. r²SCAN has no exact exchange, and usually puts barriers too low. Spin–orbit coupling is left out, but for the levels of free O, OH and halogen atoms, which are from separate first-order PBE0 runs in our DFT code.", "CCSD(T)": "On restricted Hartree–Fock orbitals with a frozen core, in def2-TZVPP, plus MP2's change on going to def2-QZVPP. It isn't extrapolated to a complete basis. Transition metals' outer s and p shells, and the d shells of Ga to Br and In to I, are correlated in these valence bases with no counterpoise correction, which overbinds their saddles and complexes (by up to 26 kJ/mol, or 39%, in a few tests in MP2).", "thermal_terms": "Ideal gases at 1 bar, of rigid rotors with unscaled harmonic vibrations, each in one conformer. The entropy of modes under about 100 cm⁻¹ is damped by Grimme's formula. All the methods share these terms.", "rates": "Transition-state theory from the free reactants over each saddle, with Eckart's tunnelling. That is in series with their meeting, as hard spheres 5 Å across, and with the products' parting, by detailed balance with such a meeting (or for a single product, with its falling apart at kT/h). They're forward rates, in the limit of high pressure, with any complex in a steady state. An error of 10 kJ/mol changes one eightfold at 300 °C. The shared entropies' error can be tenfold too, and isn't in the spread."}, "known_errors": ["Against measurements on small molecules, ωB97M-V missed three of our five marks. Its reaction enthalpies are off by 7 kJ/mol on average (8%) in 27 cases with no transition metal, which passed, and by 20 (24%) in 14 with one, which missed. Its 16 rates of abstraction are off threefold on average, which passed. Its 12 other rates are off twentyfold, and their changes between like cases by 106%, which missed. The worst are its only two of transition metals: Ti(NMe2)4 with NH3 is ten million times too slow, for no known reason, and Fe(CO)4 with H2, which changes spin, 20,000 times too fast. Its 20 activation energies are off by 7 kJ/mol (42%), which missed. In that order CCSD(T), which lacks that Ti case, is off by 6%, 16%, elevenfold, eightfold and 21%. Four more cases have no calculated rate. Nearly all the rates are of silanes and germanes, and none is of Mo, W, Ru, Rh or Ir, nor of an exchange between centres, a silylation, an addition to an oxo or a transfer of O.", "In 47 random cases with a rate, most of them small, a separate search from other random starts gave one over ten times higher in 1 (2%), by 300,000 times, and over ten times lower in 2.", "DFT refines only the potential's lowest saddle for a stage, unless that fails. "], "molecules": {"SiH2I2": {"spin": "singlet", "reacting_bonds": ["Si–H 1.48 Å, order 0.94"], "charges_e": ["Si +0.24"], "dipole_D": 0.84, "symmetry_number": 2}, "HBr": {"spin": "singlet", "reacting_bonds": ["H–Br 1.42 Å, order 0.99"], "dipole_D": 0.95, "symmetry_number": 1}, "SiHBrI2": {"spin": "singlet", "reacting_bonds": ["Si–Br 2.20 Å, order 1.21"], "charges_e": ["Si +0.23"], "dipole_D": 0.58, "symmetry_number": 1}, "H2": {"spin": "singlet", "reacting_bonds": ["H–H 0.76 Å, order 1.00"], "dipole_D": 0.0, "symmetry_number": 2}}, "reaction_enthalpy_at_298_K_kJ_mol": {"ωB97M-V": -71.6, "PW6B95-D3(BJ)": -75.4, "PBE0-D3(BJ)": -72.9, "r²SCAN-D4": -76.7, "CCSD(T)": -71.5, "range": "5.2 kJ/mol, 7% of their mean size", "signs": "agree"}, "of_which_zero_point_kJ_mol": -7.8, "reaction_entropy_at_298_K_J_mol_K": -22.0, "ωB97M-V_reaction_free_energy_at_1_bar_kJ_mol": {"100 °C": -63.2, "200 °C": -61.0, "300 °C": -58.9, "400 °C": -57.0}, "paths": [{"whole_spin": "singlet", "tries": 192, "path": "The lowest found. A lower one may exist.", "stages": [{"saddle_between": "the reactants' complex and the products' complex, by descents in DFT", "imaginary_mode_cm-1": "804i", "enthalpy_over_the_free_reactants_at_298_K_kJ_mol": {"ωB97M-V": 154.8, "PW6B95-D3(BJ)": 141.4, "PBE0-D3(BJ)": 131.7, "r²SCAN-D4": 130.5, "CCSD(T)": 158.6, "range": "28.1 kJ/mol, 20% of their mean size", "signs": "agree"}, "of_which_zero_point_kJ_mol": 1.6, "entropy_at_298_K_J_mol_K": -133.8, "parting": ["Si–H 1.68 Å, order 0.43", "H–Br 1.86 Å, order 0.26"], "forming": ["Si–Br 2.62 Å, order 0.65", "H–H 0.91 Å, order 0.45"], "other_bonds_between_the_two": ["Si–H 1.80 Å, order 0.23"], "charge_on_the_first_reactants_atoms_e": 0.15, "structure_Å": "I 0.00 0.00 0.00; Si 0.21 2.40 0.52; H 1.04 2.42 -0.94; H -1.20 2.80 0.55; I 1.65 2.43 2.41; Br 0.62 4.94 0.02; H 1.01 3.31 -0.81"}]}], "rates": {"°C": [100, 200, 300, 400], "log10_rate_constant_cm3_per_molecule_and_s": {"ωB97M-V": [-34.9, -30.3, -27.2, -25.0], "PW6B95-D3(BJ)": [-33.0, -28.8, -26.0, -23.9], "PBE0-D3(BJ)": [-31.7, -27.7, -25.1, -23.2], "r²SCAN-D4": [-31.5, -27.6, -25.0, -23.1], "CCSD(T)": [-35.4, -30.7, -27.5, -25.3], "range": [3.9, 3.1, 2.5, 2.2]}, "ωB97M-V_log10_chance_per_collision": [-25.4, -20.8, -17.7, -15.6], "ωB97M-V_limited_at_300_°C_by": "a saddle", "ωB97M-V_tunnelling_factor_at_the_highest_saddle": [1.5, 1.3, 1.2, 1.1]}, "run_times": ["search over shapes, conformers and spins, with the learned potential OrbMol-v2, 4 runs (2 to 5 atoms): 12 to 14 s each on 4 vCPUs (AMD EPYC, Intel Xeon).", "ωB97X-D3(BJ) relaxations and vibrations, and single points in four functionals, in PySCF, 3 runs (2 to 5 atoms): 8 to 118 s each on 4 vCPUs (AMD EPYC).", "ωB97X-D3(BJ) relaxations and vibrations, and single points in four functionals, in PySCF (5 atoms): 344 s on 8 vCPUs (Intel Xeon).", "search for a reaction's path, with the learned potential OrbMol-v2, 2 runs (7 atoms): 140 to 185 s each on 16 vCPUs (AMD EPYC).", "ωB97X-D3(BJ) saddle search and vibrations, and single points in four functionals, in PySCF (7 atoms): 1,120 s on 8 vCPUs (AMD EPYC).", "CCSD(T) in a triple-zeta basis, and MP2 in that and a quadruple-zeta one, in PySCF (7 atoms): 583 s on 16 vCPUs (AMD EPYC).", "CCSD(T) in a triple-zeta basis, and MP2 in that and a quadruple-zeta one, in PySCF, 2 runs (5 atoms): 122 to 367 s each on 8 vCPUs (AMD EPYC).", "CCSD(T) in a triple-zeta basis, and MP2 in that and a quadruple-zeta one, in PySCF, 2 runs (2 atoms): 4 to 6 s each on 4 vCPUs (AMD EPYC)."]}